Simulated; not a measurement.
{"step": "Al(Me-amd)(CH3)* → Al(CH3)* + Me-amd*", "abbreviations": {"Me-amd": "N,N'-dimethylacetamidinate, C4H9N2"}, "face": "NiAl(100)", "method": "r²SCAN+rVV10 single points in two plane-wave PAW programs, our DFT code and VASP 6.6.1 (at 600 eV, mostly on its GW or hard potentials, with real-space projectors and from a rough start in RPBE), on a saddle and the minima on its two sides, as rev-vdW-DF2 made them from a learned potential's path. They share the slab of 84 atoms, the k-mesh and the smearing. Both values are without spin, so that they can be compared. rev-vdW-DF2 found no moment at the saddle, though r²SCAN may have a lower, magnetic state. The minima needn't be the lowest states of the reactants and products, and a star marks what is adsorbed. This tests the programs, and says nothing of the functional's own error.", "bonded": {"before": "Al to 2 Al; N to 1 Al (×2)", "top": "Al to 2 Al; N to 1 Al (×2)", "after": "Al to 4 Al; N to 1 Al (×2)"}, "top_above_the_minimum_before_it_eV": {"our DFT code": 0.015, "VASP": 0.02, "difference": "0.005 eV, of values near zero"}, "top_above_the_minimum_after_it_eV": {"our DFT code": 1.054, "VASP": 1.076, "difference": "0.022 eV, 2.1% of their mean size"}, "run_times": ["r²SCAN+rVV10 single point on a slab in our DFT code, with a search for lower electronic states, 3 runs (104 atoms): 146 to 202 s each on 16 vCPUs (AMD EPYC, Intel Xeon)."]}